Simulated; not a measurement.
{"film": "amorphous In–Si–Zn oxide (In:Si:Zn = 3:1:2)", "defect": "an oxygen vacancy", "series": "Oxygen vacancies in amorphous In–Si–Zn oxide (In:Si:Zn = 3:1:2), from site to site", "method": "Plane-wave PAW DFT in our DFT code, at the one k-point (¼, ¼, ¼) and at the film's own fixed lattice. r²SCAN found the structures, with the middle of a smooth cutoff at 330 eV in the searches and then at 540 eV. HSE06, DD-PBE0 and HISS are single points at those structures, at 510 eV. DD-PBE0 has 1/ε∞ = 0.282 of exact exchange, by the film's calculated ε∞, and HISS is a double range-separated hybrid. An even number of electrons was relaxed without spin, and then tested for a lower magnetic state in r²SCAN, but in the hybrids only at saddles with a narrow gap. \"HSE06, relaxed\" is no single point, but has each structure converged again in HSE06. At each charge DFT relaxed starting structures about the site, and for a full shell that stayed there a learned potential proposed more. The lowest form at the site was taken, which needn't be the lowest in the cell. Where hops were searched, it then settled, step by step, into any lower minimum that it reaches with its electrons kept, either over less than 0.2 eV or, if that minimum is no hop away, by a way no higher than its lowest hop. Values are for the settled form unless they say otherwise. A vacancy lies at that O site of the perfect film which is left over when all O are matched to those by the least movement, so it can move while trapped electrons stay on some of the same metals. An ionised one often settles at another site, and its main level then includes that move. Annealing, which wasn't done, would let an ionised one find lower sites and the glass close up further about it, and so raise its levels. Where no other start held two electrons, some moved metals or an O by 1 to 3 Å to make room for them, and how fast such a form arises is unknown. A hop moves an O or H by over 1.5 Å to another site, or changes what an H is bonded to. It keeps any trapped electrons at every minimum and saddle on its way, and in r²SCAN has a barrier back of at least 0.15 eV. Its barrier is r²SCAN's highest saddle over the start, with no zero-point energy or correction for images. Where it has several, those within 0.1 eV of that one were tested too, and some lower ones, as where its prefactor is large. Its rate adds the waiting time over any of them that lengthens the wait by a quarter or more in some method. An untested one may still be the slowest. A rate is along that one way, and counts no time in any minimum but the start. A hop's end may fall further. A single hop may be undone, so these aren't the activation energies of diffusion. Climbing-image nudged elastic bands (NEBs) ran towards the likeliest neighbouring minima. A saddle was sought at each hump, and any that converged was relaxed down both sides, until saddles, or NEBs with no hump, joined the two ends, or a few rounds had run. The lowest hops found are given, with each sort of end in turn. Rates are from harmonic transition-state theory with quantum modes and no thermal expansion, times Skodje and Truhlar's tunnelling factor for a parabolic barrier. A prefactor is one saddle's rate divided by exp(−barrier/kT), so it includes the zero-point energy, which the barrier leaves out. Every method's rate has r²SCAN's prefactor, in which any other mode within 15 cm⁻¹ of zero counts as 15. The modes are the whole cell's, at the lower cutoff. Structures and charges are r²SCAN's. A metal counts as bonded to O and to H within 2.65 and 2.45 Å for In, 2.15 and 1.95 Å for Si and 2.5 and 2.25 Å for Zn. A bond to O is broken or made if it passes that by 0.15 Å on both sides. Coordinates are in Å from the O, the vacant site, the H or the middle of two H.", "film's_making": "The film is modelled by 6 cubic and periodic cells of 145 atoms, with no surface and no hydrogen of their own. They're fully oxidised (In at +3, Si at +4, Zn at +2), so no cation dopes them, and they have no carriers. A learned potential cooled each from a melt, at 30 K/ps from 1,900 to 700 K, at no pressure. Its cations began mixed at random, and cells so small can't show whether they would separate. r²SCAN relaxed the cells to zero pressure, though a cube keeps a shear stress, mostly of 1 to 2 GPa, and aged them: it put a vacancy (neutral, and +2) or a proton at each O, or a hydride beside each metal atom, relaxed, undid that and relaxed again, and kept forms that were over 0.04 eV lower with no O–O or metal–metal bond. A wider search can still find lower ones. A sputtered or ALD film isn't made so, and its structure may differ.", "known_errors": "A random sample of defects was repeated, across some tens of amorphous oxides of In or Sn with various other cations. At the same structures, 55 r²SCAN barriers differed in VASP by 0.04 eV (root mean square; 5% of their mean). Against the RPA at the same structures, 227 barriers differed by 14% of their mean in r²SCAN, 8% in HSE06, 7% in DD-PBE0 and 18% in HISS (root mean squares). On average r²SCAN's were 7% lower, and HISS's 7% higher. The following tests are of the same methods in amorphous In–Ga–Zn oxides, and not in this film. At 34 sites r²SCAN's search was repeated with twice the effort and another seed. Of their 50 lowest barriers, 37 stayed within 0.05 eV. The rest moved by a median of 24%, and three several-fold, mostly as the defect began in another form. At the full cutoff and with opposite finite differences, 12 hops' r²SCAN prefactors moved by 0.08 of a decade (root mean square; 20%), but the harmonic approximation itself wasn't tested. Converged again in cells eight times as large, in r²SCAN at the lower cutoff, 61 barriers moved by 0.10 eV (root mean square; 12% of their mean), and most where the defect rearranges the film widely. Nine more had saddles whose filled level lay over r²SCAN's conduction edge or within 0.3 eV of it, and at least four of those ionised. Even with their electrons kept at the defect, the nine fell by 25% on average (17% in HSE06 at those structures), and two by over 75%. ", "lab_check": "Nothing that this method gives for defects in this film has been checked against measurements. Against six measured amorphous oxides with Sn or Mg, HSE06's gaps were on average 31% too narrow, and HISS's and DD-PBE0's 12 and 15% off (root mean squares). What follows is of the same method in oxides of In, Ga and Zn alone. We found no measured barrier or rate that is known to be this defect's, so these values are unchecked. Models of films' anneals and transistors' drift that were built on like calculations have missed their tests against measurements.", "cell": {"atoms": "In30 Si10 Zn20 O85", "side_Å": 12.33, "film's_density_g/cm³": 5.81}, "site": "cell 2, site 122 (In2Si), an O that was chosen at random, apart from its cell's others", "charges": [{"charge": "+2", "start": {"vacant_O_site_in_the_perfect_film": {"its_metals_(and_how_many_O_each_has)": "Si at 1.64 Å (4 O), In at 2.21 Å (6 O), In at 2.43 Å (5 O)", "Bader_charge_e": -1.54, "electron's_potential_energy_over_the_mean_at_O_eV": 0.18}}, "search": "11 relaxations at neighbouring places, 39 NEBs and 33 saddles", "hops": [{"hop": "the vacancy moves", "saddles_on_the_way": 2, "at_the_highest": "a rearrangement on the way", "film's_change": {"furthest_move": "O by 1.59 Å", "move_over_0.5_Å": "4 O, 2 Zn and 1 Si", "bonds_broken": "3 In–O and 3 Zn–O", "bonds_made": "3 In–O and 2 Zn–O"}, "saddle": {"its_unstable_mode_moves_most": "O", "moving_O's_metals": "Si at 1.62 Å (4 O), In at 2.31 Å (6 O), In at 2.64 Å (6 O)", "atoms_within_3.5_Å_of_the_moving_O_xyz": "O 0.00 0.00 0.00; Si -0.35 1.58 0.08; In 0.65 -2.04 0.87; In -1.04 -1.06 -2.18; Zn 2.29 -0.30 -1.31; O -1.27 1.85 1.44; O -1.08 2.07 -1.31; O -0.74 -2.56 -0.74; O 0.88 2.64 0.28; O 0.90 -0.26 -2.68; O 2.57 -1.36 0.24; Zn -2.41 -1.95 0.49; O -1.20 -2.49 2.01; In 0.20 1.72 -3.02; O -3.27 -0.32 1.20", "imaginary_wavenumber_cm⁻¹": 61}, "end": {"metals_about_the_emptied_site": "InZn2"}, "end_over_the_start_eV": {"r²SCAN": 0.29, "HSE06": 0.13, "DD-PBE0": 0.1, "HISS": -0.02}, "barrier_eV": {"r²SCAN": 0.47, "HSE06": 0.35, "DD-PBE0": 0.33, "HISS": 0.27, "HSE06, relaxed": 0.36}, "barrier's_range_across_methods": {"eV": 0.2, "percent_of_their_mean": 57}, "zero-point_change_eV": 0.04, "rates": {"100 °C": {"prefactor_THz": 0.31, "log10_of_the_rate_per_second": {"r²SCAN": 5.1, "HSE06": 6.8, "DD-PBE0": 7.0, "HISS": 7.9, "HSE06, relaxed": 6.7}, "range_in_decades": 2.7}, "250 °C": {"prefactor_THz": 0.38, "log10_of_the_rate_per_second": {"r²SCAN": 7.1, "HSE06": 8.2, "DD-PBE0": 8.4, "HISS": 9.0, "HSE06, relaxed": 8.1}, "range_in_decades": 2.0}, "400 °C": {"prefactor_THz": 0.42, "log10_of_the_rate_per_second": {"r²SCAN": 8.1, "HSE06": 9.0, "DD-PBE0": 9.2, "HISS": 9.6, "HSE06, relaxed": 9.0}, "range_in_decades": 1.5}}, "notes": ["At the end, relaxing in HSE06 led to another structure, with a move of 0.6 Å, so that has no value."]}, {"hop": "the vacancy moves", "saddles_on_the_way": 3, "at_the_highest": "a rearrangement on the way", "film's_change": {"furthest_move": "O by 2.46 Å", "move_over_0.5_Å": "8 O, 4 Zn, 1 In and 1 Si", "bonds_broken": "4 In–O, 1 Si–O and 4 Zn–O", "bonds_made": "5 In–O, 1 Si–O and 4 Zn–O"}, "saddle": {"its_unstable_mode_moves_most": "Si", "moving_O's_metals": "In at 2.07 Å (5 O), In at 2.12 Å (6 O), Zn at 2.12 Å (5 O)", "atoms_within_3.5_Å_of_the_moving_O_xyz": "O 0.00 0.00 0.00; In -2.00 0.31 0.43; In 1.74 1.14 0.43; Zn 0.24 -1.82 1.08; O -1.86 -1.60 1.31; Si -1.14 0.48 -2.50; O 2.57 0.12 -1.25; O -2.31 1.04 -1.58; Zn 2.23 -1.87 -1.17; O 0.57 -3.07 -0.57; O 1.16 1.96 2.29; O 1.35 2.81 -0.84; O 2.28 -2.14 0.97; O -1.13 -1.01 -2.95", "imaginary_wavenumber_cm⁻¹": 122}, "end": {"metals_about_the_emptied_site": "In2Zn2"}, "end_over_the_start_eV": {"r²SCAN": 1.44, "HSE06": 1.45, "DD-PBE0": 1.47, "HISS": 1.62, "HSE06, relaxed": 1.44}, "barrier_eV": {"r²SCAN": 2.42, "HSE06": 2.36, "DD-PBE0": 2.36, "HISS": 2.38, "HSE06, relaxed": 2.35}, "barrier's_range_across_methods": {"eV": 0.08, "percent_of_their_mean": 3}, "zero-point_change_eV": 0.03, "rates": {"100 °C": {"prefactor_THz": 0.91, "log10_of_the_rate_per_second": {"r²SCAN": -20.8, "HSE06": -19.9, "DD-PBE0": -19.9, "HISS": -20.2, "HSE06, relaxed": -19.8}, "range_in_decades": 1.0}, "250 °C": {"prefactor_THz": 1.1, "log10_of_the_rate_per_second": {"r²SCAN": -11.3, "HSE06": -10.7, "DD-PBE0": -10.7, "HISS": -10.9, "HSE06, relaxed": -10.6}, "range_in_decades": 0.7}, "400 °C": {"prefactor_THz": 1.3, "log10_of_the_rate_per_second": {"r²SCAN": -6.0, "HSE06": -5.6, "DD-PBE0": -5.6, "HISS": -5.7, "HSE06, relaxed": -5.5}, "range_in_decades": 0.6}}}, {"hop": "the vacancy moves", "saddles_on_the_way": 1, "film's_change": {"furthest_move": "O by 1.82 Å", "move_over_0.5_Å": "5 O, 4 Zn and 1 Si", "bonds_broken": "3 In–O, 1 Si–O and 3 Zn–O", "bonds_made": "1 In–O, 1 Si–O and 4 Zn–O"}, "saddle": {"its_unstable_mode_moves_most": "O", "moving_O's_metals": "Zn at 1.90 Å (4 O), Zn at 1.99 Å (5 O), In at 2.07 Å (5 O)", "atoms_within_3.5_Å_of_the_moving_O_xyz": "O 0.00 0.00 0.00; Zn 0.67 0.40 -1.73; Zn 1.22 -0.08 1.56; In -1.00 -1.74 0.50; O 0.04 -1.61 2.36; Si -2.06 2.07 -0.19; O -2.66 0.91 -1.02; O 2.03 1.71 1.56; O 2.74 -1.25 0.88; O 1.31 2.23 -1.85; O -0.67 0.39 -3.16; O -0.89 3.09 -0.50; O -2.31 -1.99 -1.20; In 1.19 3.22 0.15; In 2.74 -1.78 -1.10; O -0.25 1.38 3.19; O 1.89 -0.77 -2.83", "imaginary_wavenumber_cm⁻¹": 112}, "end": {"metals_about_the_emptied_site": "In2Zn2"}, "end_over_the_start_eV": {"r²SCAN": 1.39, "HSE06": 1.27, "DD-PBE0": 1.24, "HISS": 1.14, "HSE06, relaxed": 1.27}, "barrier_eV": {"r²SCAN": 2.54, "HSE06": 2.57, "DD-PBE0": 2.57, "HISS": 2.61, "HSE06, relaxed": 2.57}, "barrier's_range_across_methods": {"eV": 0.07, "percent_of_their_mean": 3}, "zero-point_change_eV": 0.02, "rates": {"100 °C": {"prefactor_THz": 0.27, "log10_of_the_rate_per_second": {"r²SCAN": -22.9, "HSE06": -23.3, "DD-PBE0": -23.2, "HISS": -23.8, "HSE06, relaxed": -23.3}, "range_in_decades": 0.9}, "250 °C": {"prefactor_THz": 0.3, "log10_of_the_rate_per_second": {"r²SCAN": -13.0, "HSE06": -13.3, "DD-PBE0": -13.3, "HISS": -13.7, "HSE06, relaxed": -13.3}, "range_in_decades": 0.6}, "400 °C": {"prefactor_THz": 0.32, "log10_of_the_rate_per_second": {"r²SCAN": -7.5, "HSE06": -7.7, "DD-PBE0": -7.7, "HISS": -8.0, "HSE06, relaxed": -7.7}, "range_in_decades": 0.5}}}]}, {"charge": "0", "start": {"vacant_O_site_in_the_perfect_film": {"its_metals_(and_how_many_O_each_has)": "Si at 1.64 Å (4 O), In at 2.21 Å (6 O), In at 2.43 Å (5 O)", "Bader_charge_e": -1.54, "electron's_potential_energy_over_the_mean_at_O_eV": 0.18}, "trapped_electrons": {"of_the_highest_filled_level": "In with 3 O has 42% (and gains 1.00 e)"}}, "search": "12 relaxations at neighbouring places, 13 NEBs and 21 saddles", "ionising": "It can give electrons to the conduction band. In r²SCAN the lowest such way found has its top 0.09 eV over the start. That is only an upper bound, and has no rate, since the band lies well over its true edge at this k-point.", "hops": "None with a converged saddle and its electrons trapped all the way was found within about 3.5 eV, which doesn't show that there is none.", "notes": ["The search went on past any minimum in which its electrons stayed on the same two metals, or in the same lone pair of a Sn, Sb or Ge, and counted that as its own site."]}], "note_on_the_runs": "A run of rough relaxations has up to four, with the time of all and the steps of the longest.", "run_times": ["rough r²SCAN relaxations of a search, in our DFT code, 6 runs (144 atoms): 336 to 910 s each on 4 vCPUs (AMD EPYC, Intel Xeon).", "rough r²SCAN bands, with their saddles and descents, in our DFT code, 52 runs (144 atoms): 139 to 6,494 s each on 4 vCPUs (AMD EPYC, Intel Xeon).", "r²SCAN saddle search and single point, in our DFT code, 4 runs (144 atoms): 170 to 541 s each on 8 vCPUs (AMD EPYC, Intel Xeon).", "single points in HSE06, DD-PBE0, HISS, with the search for lower states, in our DFT code, 3 runs (144 atoms): 36 to 52 s each on one H100.", "HSE06 saddle search and single point, in our DFT code, 3 runs (144 atoms): 583 to 950 s each on 16 vCPUs (AMD EPYC, Intel Xeon).", "r²SCAN relaxation and single point, in our DFT code, 3 runs (144 atoms): 147 to 350 s each on 8 vCPUs (AMD EPYC, Intel Xeon).", "single points in HSE06, DD-PBE0, HISS, with the search for lower states, in our DFT code, 3 runs (144 atoms): 528 to 733 s each on 16 vCPUs (AMD EPYC, Intel Xeon).", "HSE06 relaxation and single point, in our DFT code, 3 runs (144 atoms): 338 to 649 s each on 16 vCPUs (AMD EPYC, Intel Xeon).", "the whole cell's rough r²SCAN force constants, by finite differences, in our DFT code, 4 runs (144 atoms): 121 to 153 s each on one H100."]}